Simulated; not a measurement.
{"formula": "Ni8RhTe8", "space_group": "Fm-3m", "property": "plasma frequency and Fermi velocity", "method": {"name": "r²SCAN", "program": "The DFT code and BoltzTraP2 26.3.1", "known_error": "In our tests on 28 metals, its plasma frequencies missed the measured ones by 13% in the median and were mostly too high, most of all in the magnets Fe and FeSn, at 1.7 and 2.6 times the measured."}, "notes": ["BoltzTraP2 interpolated the bands from 165 irreducible k-points. The sums over the Fermi surface are at 300 K, without spin–orbit coupling. The plasma frequency is Drude's, unscreened. All electrons are taken to have one mean free path λ, which isn't calculated. Correlations that make electrons heavier are left out."], "structure": {"cell": {"a": 11.177}, "sites": [["Ni", "32f", 0.379, 0.379, 0.379], ["Rh", "4a", 0, 0, 0], ["Te", "8c", 0.25, 0.25, 0.25], ["Te", "24e", 0.2394, 0, 0]], "relaxed_in": "r²SCAN", "starting_structure": "a guess, made by putting other elements into another crystal's structure, and relaxing or resizing it with learned potentials"}, "values": {"plasma_frequency_eV": 2.91, "rms_fermi_velocity_1e5_m_per_s": 2.85, "resistivity_times_mean_free_path_1e-16_ohm_m2": 18.7}, "ground_state": {"method": "r²SCAN", "program": "dft", "energy_above_hull_meV_per_atom": 6, "magnetic_order": "none"}, "notes_on_the_results": {"notes": ["On their own k-mesh, these sums have 0.82 states per eV and atom at the Fermi level."]}, "run_times": {"this_property": ["r²SCAN single point with band energies (17 atoms, 5×5×5 k-mesh, bands at 16 k-points): 35 s on 4 vCPUs (Intel Xeon).", "r²SCAN single point with band energies, 6 runs (17 atoms, 5×5×5 k-mesh): from 10 s (bands at 72 k-points) to 70 s (bands at 320 k-points) on 16 vCPUs, summing to 3.3 min.", "BoltzTraP2, band interpolation and Boltzmann transport, 4 runs (17 atoms, 10 bands): from 4 s (16 irreducible k-points) to 5 s (72 irreducible k-points) on 4 vCPUs (AMD EPYC), summing to 18 s.", "Together these used 57 vCPU-minutes."]}}